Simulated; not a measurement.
{"material": "P4₂/mnm PbO₂(100) on Pnma GeSe(100)", "family": "junctions of semiconductors and insulators", "design": {"substrate": "GeSe", "film": "PbO2", "fit": 1}, "method": "Our DFT code. r²SCAN+rVV10 with PAW at 480 eV and a dipole correction, on two stoichiometric slabs that meet at one interface, in vacuum. A metal's slab is about 12 Å thick, and another's about 18 to 22 Å, or less in the densest crystals. The learned potential PET-MAD, with D3, thins the strained film, relaxes each slab's far face, and searches the placings of a few stored endings. It moves a magnetic metal, and some other magnets, only as a whole, and those thin as a usual metal does. For up to three pairs of endings, DFT then relaxes up to 6 Å on each side of the interface, with the rest of the film rigid, and the same atoms of each slab alone. The values are those of the pair with the highest work of separation less the cost of its two cuts, which is the potential's less what the bare slabs gain in DFT. Band edges are the unstrained bulk crystals' in HSE06, plus spin–orbit shifts from r²SCAN in VASP where an element is as heavy as Cu (in a magnet, only with Se, Br, Te or I). They are lined up by the atoms' potentials in each slab's middle, and followed to the interface along any field there. Where a metal's carriers enter r²SCAN's own bands, they are read just behind the relaxed atoms. The crystals were relaxed once beforehand in VASP's r²SCAN+rVV10, and PET-MAD ranked their faces.", "check_against_measurements": {"summary": "The valence offsets were compared with published measurements on 103 pairs, whatever face was measured, and the conduction offsets on 40, many of them derived from measured gaps. They were 0.91 and 0.93 eV off (root mean square). Half of the valence offsets were within 0.38 eV, but 19 missed by over 1 eV, and the worst by 3.9 eV. Sorted afterwards, those with a face that is said to be made neutral by a partly filled plane, or with a warning of a field, did no better than predicting no change, and those with a gap of over 6 eV were about 1.2 eV off. The work and the dipole are unchecked. About a fifth of the library was added after this comparison: most of its magnets, ordered alloys and semimetals, every crystal of over 24 atoms, and those with Pr, Nd or a noble gas.", "properties": {"valence offset": {"bar": "missed, with a mean error in a change of 0.92 eV, against a bar of 0.35 and 1.76 for predicting no change", "least_change_taken_as_resolved": "0.95 eV"}, "conduction offset": {"bar": "missed, with a mean error in a change of 0.70 eV, against a bar of 0.35 and 1.42 for predicting no change", "least_change_taken_as_resolved": "0.95 eV"}}}, "no_result": "PbO₂ has no gap in HSE06 with spin–orbit coupling.", "run_times": ["r²SCAN+rVV10 potentials and edges of a bulk crystal in our DFT code, 2 runs (6 to 8 atoms): 7 to 19 s each on 16 vCPUs (AMD EPYC, Intel Xeon).", "HSE06 band edges of a bulk crystal in our DFT code, 2 runs (6 to 8 atoms): 9 to 10 s each on 16 vCPUs (AMD EPYC).", "structure search with the learned potential PET-MAD and D3 (188 atoms): 566 s on 16 vCPUs (AMD EPYC)."]}